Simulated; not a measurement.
{"series": "Adsorption of the hydrogen halides on fluorinated α-Al₂O₃(0001), with 5.1 terminal F and 5.1 bridging F per nm²", "what_changes": "the halogen", "about": "These values are gathered from the members' own records, and the series may have further members that aren't given here. A pair of members is compared in the methods that have both. The methods disagree on it if two put it in opposite orders, each by more than any stated margin, and it's otherwise too close to tell if one is within that margin. Signs are counted likewise. A percentage is null where the mean size is within the margin. Agreement between methods doesn't show that they're right.", "quantities": [{"quantity": "adsorption energy, in eV", "methods_and_checks": ["Plane-wave PAW DFT, with one adsorbate in a periodic slab's cell. A learned potential proposed the poses, r²SCAN+rVV10 relaxed the best, and the other functionals took its lowest structure, which they relaxed again on metals and left as it was elsewhere, so another form may be lower in them. Each value is for the lowest structure found in which the adsorbate stays whole, counted from the clean slab and the free adsorbate, and is negative for binding. A member that reacted in every start, or in effect in its lowest structure, is missing. Reactions weren't searched for and no barrier was calculated, so a member with no remark on a lower product may be only metastable too. Members can also differ in their cell, as each one's coverage shows, and unlike surfaces in their slab's thickness and in how fully they're ended."], "members": [{"member": "HF", "note": "0.7 per nm²; F bonded to the surface's Al at 1.88 Å, hydrogen-bonded, with 1 Al–F bond of the slab opened; its class is unchecked against measurements", "r²SCAN+rVV10": -0.9, "rev-vdW-DF2": -0.71, "RPBE-D3": -0.5, "HSE06-D3": -0.72, "ωB97M-V": -0.8}, {"member": "HCl", "note": "0.7 per nm²; Cl bonded to the surface's Al at 2.49 Å, hydrogen-bonded; its class is unchecked against measurements", "r²SCAN+rVV10": -0.45, "rev-vdW-DF2": -0.34, "RPBE-D3": -0.21, "HSE06-D3": -0.39, "ωB97M-V": -0.37}, {"member": "HBr", "note": "0.7 per nm²; Br bonded to the surface's Al at 2.65 Å, hydrogen-bonded; its class is unchecked against measurements", "r²SCAN+rVV10": -0.4, "rev-vdW-DF2": -0.29, "RPBE-D3": -0.19, "HSE06-D3": -0.39, "ωB97M-V": -0.33}], "agreement": {"margin": 0.05, "all methods": {"on_each_member's_sign": {"agree": 3, "disagree": 0}, "on_each_pair's_order": {"agree": 2, "disagree": 0, "too_close_to_tell": 1}}, "rev-vdW-DF2 against r²SCAN+rVV10": {"on_each_member's_sign": {"agree": 3, "disagree": 0}, "on_each_pair's_order": {"agree": 2, "disagree": 0, "too_close_to_tell": 1}, "mean_difference": 0.137, "mean_absolute_difference_as_percent_of_the_mean_size": 23.4, "mean_absolute_difference_in_changes_between_members_as_percent_of_their_mean_size": 16.0}, "RPBE-D3 against r²SCAN+rVV10": {"on_each_member's_sign": {"agree": 3, "disagree": 0}, "on_each_pair's_order": {"agree": 2, "disagree": 0, "too_close_to_tell": 1}, "mean_difference": 0.283, "mean_absolute_difference_as_percent_of_the_mean_size": 48.6, "mean_absolute_difference_in_changes_between_members_as_percent_of_their_mean_size": 38.0}, "HSE06-D3 against r²SCAN+rVV10": {"on_each_member's_sign": {"agree": 3, "disagree": 0}, "on_each_pair's_order": {"agree": 2, "disagree": 0, "too_close_to_tell": 1}, "mean_difference": 0.0833, "mean_absolute_difference_as_percent_of_the_mean_size": 14.3, "mean_absolute_difference_in_changes_between_members_as_percent_of_their_mean_size": 34.0}, "ωB97M-V against r²SCAN+rVV10": {"on_each_member's_sign": {"agree": 3, "disagree": 0}, "on_each_pair's_order": {"agree": 2, "disagree": 0, "too_close_to_tell": 1}, "mean_difference": 0.0833, "mean_absolute_difference_as_percent_of_the_mean_size": 14.3, "mean_absolute_difference_in_changes_between_members_as_percent_of_their_mean_size": 6.0}}}]}